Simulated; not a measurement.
{"series": "Reactions of HF, by its H–F, at models of a dielectric's sites", "what_changes": "the site", "about": "These values are gathered from the members' own records, and the series may have further members that aren't given here. A pair of members is compared in the methods that have both. The methods disagree on it if two put it in opposite orders, each by more than any stated margin, and it's otherwise too close to tell if one is within that margin. Signs are counted likewise. A percentage is null where the mean size is within the margin. Agreement between methods doesn't show that they're right.", "quantities": [{"quantity": "the reaction's enthalpy at 298 K, in kJ/mol", "methods_and_checks": ["Single points in def2-TZVPD in PySCF, on ωB97X-D3(BJ) structures (or in a few cases ωB97X-V's) that the learned potential OrbMol-v2 proposed, with harmonic thermal terms. Each is one reaction of free molecules in the gas, which was listed by rule, and the pair may react faster in another way. Against measurements on small molecules, ωB97M-V missed three of our five marks. Its reaction enthalpies are off by 7 kJ/mol on average (8%) in 27 cases with no transition metal, which passed, and by 20 (24%) in 14 with one, which missed. Its 16 rates of abstraction are off threefold on average, which passed. Its 12 other rates are off twentyfold, and their changes between like cases by 106%, which missed. The worst are its only two of transition metals: Ti(NMe2)4 with NH3 is ten million times too slow, for no known reason, and Fe(CO)4 with H2, which changes spin, 20,000 times too fast. Its 20 activation energies are off by 7 kJ/mol (42%), which missed. In that order CCSD(T), which lacks that Ti case, is off by 6%, 16%, elevenfold, eightfold and 21%. Four more cases have no calculated rate. Nearly all the rates are of silanes and germanes, and none is of Mo, W, Ru, Rh or Ir, nor of an exchange between centres, a silylation, an addition to an oxo or a transfer of O. The second reactant is a small molecule that stands for one site of a surface, and its other groups only cap the bonds that would go on into the solid. It's free in the gas, so it lacks the solid's stiffness, crowding and neighbouring sites, and a cap that bends round and binds can set a value or a trend. Each molecule is taken as a monomer, though some dimerise, as many of Al's do. No site's model was checked against a measurement on a surface. So a small difference between two sites may be chance."], "members": [{"member": "a K centre, which is a threefold Si with an unpaired electron (silicon nitride, as Si(NH2)3): HF + Si(NH2)3 → H + SiF(NH2)3", "ωB97M-V": -130.2, "PW6B95-D3(BJ)": -117.9, "PBE0-D3(BJ)": -111.9, "r²SCAN-D4": -115.3}, {"member": "a carbosilane ring of two Si (a low-k SiOCH, as cyclo[CH2SiH2CH2SiH2]), at its Si–C: HF + cyclo[CH2SiH2CH2SiH2] → CH3SiH2CH2SiH2F", "ωB97M-V": -215.9, "PW6B95-D3(BJ)": -210.1, "PBE0-D3(BJ)": -206.8, "r²SCAN-D4": -220.1}, {"member": "a chloride (silica, as SiCl(OSiH3)3), at its Si–Cl: HF + SiCl(OSiH3)3 → HCl + SiF(OSiH3)3", "ωB97M-V": -52.6, "PW6B95-D3(BJ)": -53.3, "PBE0-D3(BJ)": -46.4, "r²SCAN-D4": -54.3}, {"member": "a hydride (silica, as SiH(OSiH3)3), at its Si–H: HF + SiH(OSiH3)3 → H2 + SiF(OSiH3)3", "ωB97M-V": -145.6, "PW6B95-D3(BJ)": -144.8, "PBE0-D3(BJ)": -137.8, "r²SCAN-D4": -154.6}, {"member": "a hydride on nitride (silicon nitride, as SiH(NH2)3), at its Si–H: HF + SiH(NH2)3 → H2 + SiF(NH2)3", "ωB97M-V": -157.3, "PW6B95-D3(BJ)": -156.9, "PBE0-D3(BJ)": -148.2, "r²SCAN-D4": -164.8}, {"member": "a lone silanol (silica, as Si(OH)(OSiH3)3), at its Si–OH: HF + Si(OH)(OSiH3)3 → H2O + SiF(OSiH3)3", "ωB97M-V": -38.9, "PW6B95-D3(BJ)": -41.1, "PBE0-D3(BJ)": -38.1, "r²SCAN-D4": -40.6}, {"member": "a methoxy group (silica, as Si(OCH3)(OSiH3)3), at its C–OSi(OSiH3)3: HF + Si(OCH3)(OSiH3)3 → Si(OH)(OSiH3)3 + CH3F", "ωB97M-V": -1.2, "PW6B95-D3(BJ)": -3.3, "PBE0-D3(BJ)": -0.1, "r²SCAN-D4": -3.8}, {"member": "a methoxy group (silica, as Si(OCH3)(OSiH3)3), at its Si–OCH3: HF + Si(OCH3)(OSiH3)3 → CH3OH + SiF(OSiH3)3", "ωB97M-V": -33.2, "PW6B95-D3(BJ)": -36.5, "PBE0-D3(BJ)": -33.2, "r²SCAN-D4": -35.9}, {"member": "a methyl (a low-k SiOCH, as Si(CH3)(OSiH3)3), at its Si–CH3: HF + Si(CH3)(OSiH3)3 → CH4 + SiF(OSiH3)3", "ωB97M-V": -143.6, "PW6B95-D3(BJ)": -146.1, "PBE0-D3(BJ)": -136.7, "r²SCAN-D4": -150.4}, {"member": "a silanone, which is an Si=O (silica, as Si(O)(OSiH3)2), at its Si–O: HF + Si(O)(OSiH3)2 → SiF(OH)(OSiH3)2", "ωB97M-V": -338.8, "PW6B95-D3(BJ)": -335.5, "PBE0-D3(BJ)": -337.3, "r²SCAN-D4": -340.1}, {"member": "a silazane ring of two Si (silicon nitride, as cyclo[NHSiH2NHSiH2]), at its Si–N: HF + cyclo[NHSiH2NHSiH2] → NH2SiH2NHSiH2F", "note": "Its own record has doubts.", "ωB97M-V": -179.3, "PW6B95-D3(BJ)": -171.9, "PBE0-D3(BJ)": -173.7, "r²SCAN-D4": -184.8}, {"member": "a siloxane ring of four Si (silica, as cyclo[OSiH2OSiH2OSiH2OSiH2]), at its Si–O: HF + cyclo[OSiH2OSiH2OSiH2OSiH2] → HOSiH2OSiH2OSiH2OSiH2F", "ωB97M-V": -41.1, "PW6B95-D3(BJ)": -41.7, "PBE0-D3(BJ)": -38.9, "r²SCAN-D4": -44.0}, {"member": "a siloxane ring of three Si (silica, as cyclo[OSiH2OSiH2OSiH2]), at its Si–O: HF + cyclo[OSiH2OSiH2OSiH2] → HOSiH2OSiH2OSiH2F", "ωB97M-V": -56.9, "PW6B95-D3(BJ)": -54.3, "PBE0-D3(BJ)": -55.7, "r²SCAN-D4": -61.7}, {"member": "a siloxane ring of two Si (silica, as cyclo[OSiH2OSiH2]), at its Si–O: HF + cyclo[OSiH2OSiH2] → HOSiH2OSiH2F", "ωB97M-V": -165.6, "PW6B95-D3(BJ)": -160.4, "PBE0-D3(BJ)": -162.6, "r²SCAN-D4": -170.3}, {"member": "a twofold Si, which is a silylene (silica, as SiH3OSiOSiH3): HF + SiH3OSiOSiH3 → SiHF(OSiH3)2", "ωB97M-V": -292.1, "PW6B95-D3(BJ)": -295.4, "PBE0-D3(BJ)": -298.3, "r²SCAN-D4": -318.2}, {"member": "an E′ centre, which is a threefold Si with an unpaired electron (silica, as Si(OSiH3)3): HF + Si(OSiH3)3 → H + SiF(OSiH3)3", "ωB97M-V": -130.5, "PW6B95-D3(BJ)": -119.9, "PBE0-D3(BJ)": -114.0, "r²SCAN-D4": -114.9}, {"member": "an amino group (silicon nitride, as Si(NH2)4), at its Si–NH2: HF + Si(NH2)4 → NH3 + SiF(NH2)3", "note": "Its own record has doubts.", "ωB97M-V": -93.0, "PW6B95-D3(BJ)": -95.3, "PBE0-D3(BJ)": -89.2, "r²SCAN-D4": -97.3}, {"member": "an amino group on oxide (silicon oxynitride, as Si(NH2)(OSiH3)3), at its Si–NH2: HF + Si(NH2)(OSiH3)3 → NH3 + SiF(OSiH3)3", "note": "Its own record has doubts.", "ωB97M-V": -81.4, "PW6B95-D3(BJ)": -84.6, "PBE0-D3(BJ)": -78.0, "r²SCAN-D4": -86.1}, {"member": "an oxygen vacancy, which is an Si–Si bond (silica, as Si(OH)3(Si(OH)3)), at its Si–Si(OH)3: HF + Si(OH)3(Si(OH)3) → SiH(OH)3 + SiF(OH)3", "ωB97M-V": -179.3, "PW6B95-D3(BJ)": -173.1, "PBE0-D3(BJ)": -160.0, "r²SCAN-D4": -177.8}], "agreement": {"margin": 4.0, "all methods": {"on_each_member's_sign": {"agree": 18, "disagree": 0, "too_close_to_tell": 1}, "on_each_pair's_order": {"agree": 164, "disagree": 0, "too_close_to_tell": 7}}, "PW6B95-D3(BJ) against ωB97M-V": {"on_each_member's_sign": {"agree": 18, "disagree": 0, "too_close_to_tell": 1}, "on_each_pair's_order": {"agree": 165, "disagree": 0, "too_close_to_tell": 6}, "mean_difference": 1.81, "mean_absolute_difference_as_percent_of_the_mean_size": 3.0, "mean_absolute_difference_in_changes_between_members_as_percent_of_their_mean_size": 5.5}, "PBE0-D3(BJ) against ωB97M-V": {"on_each_member's_sign": {"agree": 18, "disagree": 0, "too_close_to_tell": 1}, "on_each_pair's_order": {"agree": 166, "disagree": 0, "too_close_to_tell": 5}, "mean_difference": 5.77, "mean_absolute_difference_as_percent_of_the_mean_size": 4.9, "mean_absolute_difference_in_changes_between_members_as_percent_of_their_mean_size": 7.2}, "r²SCAN-D4 against ωB97M-V": {"on_each_member's_sign": {"agree": 18, "disagree": 0, "too_close_to_tell": 1}, "on_each_pair's_order": {"agree": 167, "disagree": 0, "too_close_to_tell": 4}, "mean_difference": -3.08, "mean_absolute_difference_as_percent_of_the_mean_size": 4.9, "mean_absolute_difference_in_changes_between_members_as_percent_of_their_mean_size": 8.2}}}, {"quantity": "the enthalpy of the fastest path's highest saddle over the free reactants at 298 K, in kJ/mol", "methods_and_checks": ["Single points in def2-TZVPD in PySCF, on ωB97X-D3(BJ) structures (or in a few cases ωB97X-V's) that the learned potential OrbMol-v2 proposed, with harmonic thermal terms. Each is one reaction of free molecules in the gas, which was listed by rule, and the pair may react faster in another way. Against measurements on small molecules, ωB97M-V missed three of our five marks. Its reaction enthalpies are off by 7 kJ/mol on average (8%) in 27 cases with no transition metal, which passed, and by 20 (24%) in 14 with one, which missed. Its 16 rates of abstraction are off threefold on average, which passed. Its 12 other rates are off twentyfold, and their changes between like cases by 106%, which missed. The worst are its only two of transition metals: Ti(NMe2)4 with NH3 is ten million times too slow, for no known reason, and Fe(CO)4 with H2, which changes spin, 20,000 times too fast. Its 20 activation energies are off by 7 kJ/mol (42%), which missed. In that order CCSD(T), which lacks that Ti case, is off by 6%, 16%, elevenfold, eightfold and 21%. Four more cases have no calculated rate. Nearly all the rates are of silanes and germanes, and none is of Mo, W, Ru, Rh or Ir, nor of an exchange between centres, a silylation, an addition to an oxo or a transfer of O. The second reactant is a small molecule that stands for one site of a surface, and its other groups only cap the bonds that would go on into the solid. It's free in the gas, so it lacks the solid's stiffness, crowding and neighbouring sites, and a cap that bends round and binds can set a value or a trend. Each molecule is taken as a monomer, though some dimerise, as many of Al's do. No site's model was checked against a measurement on a surface. So a small difference between two sites may be chance."], "members": [{"member": "a K centre, which is a threefold Si with an unpaired electron (silicon nitride, as Si(NH2)3): HF + Si(NH2)3 → H + SiF(NH2)3", "ωB97M-V": 29.7, "PW6B95-D3(BJ)": 30.3, "PBE0-D3(BJ)": 30.5, "r²SCAN-D4": 14.9}, {"member": "a carbosilane ring of two Si (a low-k SiOCH, as cyclo[CH2SiH2CH2SiH2]), at its Si–C: HF + cyclo[CH2SiH2CH2SiH2] → CH3SiH2CH2SiH2F", "ωB97M-V": 94.4, "PW6B95-D3(BJ)": 94.4, "PBE0-D3(BJ)": 89.2, "r²SCAN-D4": 79.4}, {"member": "a chloride (silica, as SiCl(OSiH3)3), at its Si–Cl: HF + SiCl(OSiH3)3 → HCl + SiF(OSiH3)3", "ωB97M-V": 103.2, "PW6B95-D3(BJ)": 102.5, "PBE0-D3(BJ)": 104.0, "r²SCAN-D4": 94.7}, {"member": "a hydride (silica, as SiH(OSiH3)3), at its Si–H: HF + SiH(OSiH3)3 → H2 + SiF(OSiH3)3", "ωB97M-V": 108.9, "PW6B95-D3(BJ)": 109.6, "PBE0-D3(BJ)": 106.7, "r²SCAN-D4": 90.2}, {"member": "a hydride on nitride (silicon nitride, as SiH(NH2)3), at its Si–H: HF + SiH(NH2)3 → H2 + SiF(NH2)3", "ωB97M-V": 76.1, "PW6B95-D3(BJ)": 74.5, "PBE0-D3(BJ)": 71.7, "r²SCAN-D4": 56.9}, {"member": "a lone silanol (silica, as Si(OH)(OSiH3)3), at its Si–OH: HF + Si(OH)(OSiH3)3 → H2O + SiF(OSiH3)3", "ωB97M-V": 58.8, "PW6B95-D3(BJ)": 59.8, "PBE0-D3(BJ)": 61.4, "r²SCAN-D4": 51.7}, {"member": "a methoxy group (silica, as Si(OCH3)(OSiH3)3), at its C–OSi(OSiH3)3: HF + Si(OCH3)(OSiH3)3 → Si(OH)(OSiH3)3 + CH3F", "ωB97M-V": 252.1, "PW6B95-D3(BJ)": 251.2, "PBE0-D3(BJ)": 252.4, "r²SCAN-D4": 224.4}, {"member": "a methoxy group (silica, as Si(OCH3)(OSiH3)3), at its Si–OCH3: HF + Si(OCH3)(OSiH3)3 → CH3OH + SiF(OSiH3)3", "ωB97M-V": 44.2, "PW6B95-D3(BJ)": 45.2, "PBE0-D3(BJ)": 48.1, "r²SCAN-D4": 38.2}, {"member": "a methyl (a low-k SiOCH, as Si(CH3)(OSiH3)3), at its Si–CH3: HF + Si(CH3)(OSiH3)3 → CH4 + SiF(OSiH3)3", "ωB97M-V": 135.2, "PW6B95-D3(BJ)": 135.3, "PBE0-D3(BJ)": 133.1, "r²SCAN-D4": 117.7}, {"member": "a silanone, which is an Si=O (silica, as Si(O)(OSiH3)2), at its Si–O: HF + Si(O)(OSiH3)2 → SiF(OH)(OSiH3)2", "note": "Its path has no saddle, so no barrier was found beyond the reaction's own enthalpy."}, {"member": "a silazane ring of two Si (silicon nitride, as cyclo[NHSiH2NHSiH2]), at its Si–N: HF + cyclo[NHSiH2NHSiH2] → NH2SiH2NHSiH2F", "note": "Its own record has doubts.", "ωB97M-V": 31.2, "PW6B95-D3(BJ)": 33.9, "PBE0-D3(BJ)": 24.9, "r²SCAN-D4": 17.5}, {"member": "a siloxane ring of four Si (silica, as cyclo[OSiH2OSiH2OSiH2OSiH2]), at its Si–O: HF + cyclo[OSiH2OSiH2OSiH2OSiH2] → HOSiH2OSiH2OSiH2OSiH2F", "ωB97M-V": 63.5, "PW6B95-D3(BJ)": 63.9, "PBE0-D3(BJ)": 61.3, "r²SCAN-D4": 56.5}, {"member": "a siloxane ring of three Si (silica, as cyclo[OSiH2OSiH2OSiH2]), at its Si–O: HF + cyclo[OSiH2OSiH2OSiH2] → HOSiH2OSiH2OSiH2F", "ωB97M-V": 62.1, "PW6B95-D3(BJ)": 62.5, "PBE0-D3(BJ)": 59.6, "r²SCAN-D4": 54.4}, {"member": "a siloxane ring of two Si (silica, as cyclo[OSiH2OSiH2]), at its Si–O: HF + cyclo[OSiH2OSiH2] → HOSiH2OSiH2F", "ωB97M-V": 23.7, "PW6B95-D3(BJ)": 23.9, "PBE0-D3(BJ)": 21.3, "r²SCAN-D4": 14.6}, {"member": "a twofold Si, which is a silylene (silica, as SiH3OSiOSiH3): HF + SiH3OSiOSiH3 → SiHF(OSiH3)2", "ωB97M-V": 63.4, "PW6B95-D3(BJ)": 62.5, "PBE0-D3(BJ)": 51.6, "r²SCAN-D4": 30.0}, {"member": "an E′ centre, which is a threefold Si with an unpaired electron (silica, as Si(OSiH3)3): HF + Si(OSiH3)3 → H + SiF(OSiH3)3", "ωB97M-V": 44.3, "PW6B95-D3(BJ)": 45.7, "PBE0-D3(BJ)": 47.4, "r²SCAN-D4": 32.8}, {"member": "an amino group (silicon nitride, as Si(NH2)4), at its Si–NH2: HF + Si(NH2)4 → NH3 + SiF(NH2)3", "note": "Its own record has doubts.", "ωB97M-V": -1.1, "PW6B95-D3(BJ)": -1.3, "PBE0-D3(BJ)": -3.9, "r²SCAN-D4": -11.2}, {"member": "an amino group on oxide (silicon oxynitride, as Si(NH2)(OSiH3)3), at its Si–NH2: HF + Si(NH2)(OSiH3)3 → NH3 + SiF(OSiH3)3", "note": "Its own record has doubts.", "ωB97M-V": 4.6, "PW6B95-D3(BJ)": 3.6, "PBE0-D3(BJ)": 6.7, "r²SCAN-D4": -3.0}, {"member": "an oxygen vacancy, which is an Si–Si bond (silica, as Si(OH)3(Si(OH)3)), at its Si–Si(OH)3: HF + Si(OH)3(Si(OH)3) → SiH(OH)3 + SiF(OH)3", "ωB97M-V": 98.9, "PW6B95-D3(BJ)": 97.6, "PBE0-D3(BJ)": 94.1, "r²SCAN-D4": 73.4}], "agreement": {"margin": 4.0, "all methods": {"on_each_member's_sign": {"agree": 16, "disagree": 0, "too_close_to_tell": 2}, "on_each_pair's_order": {"agree": 137, "disagree": 4, "too_close_to_tell": 12}}, "PW6B95-D3(BJ) against ωB97M-V": {"on_each_member's_sign": {"agree": 16, "disagree": 0, "too_close_to_tell": 2}, "on_each_pair's_order": {"agree": 145, "disagree": 0, "too_close_to_tell": 8}, "mean_difference": 0.106, "mean_absolute_difference_as_percent_of_the_mean_size": 1.2, "mean_absolute_difference_in_changes_between_members_as_percent_of_their_mean_size": 2.0}, "PBE0-D3(BJ) against ωB97M-V": {"on_each_member's_sign": {"agree": 17, "disagree": 0, "too_close_to_tell": 1}, "on_each_pair's_order": {"agree": 142, "disagree": 1, "too_close_to_tell": 10}, "mean_difference": -1.84, "mean_absolute_difference_as_percent_of_the_mean_size": 4.7, "mean_absolute_difference_in_changes_between_members_as_percent_of_their_mean_size": 7.2}, "r²SCAN-D4 against ωB97M-V": {"on_each_member's_sign": {"agree": 16, "disagree": 0, "too_close_to_tell": 2}, "on_each_pair's_order": {"agree": 138, "disagree": 4, "too_close_to_tell": 11}, "mean_difference": -14.4, "mean_absolute_difference_as_percent_of_the_mean_size": 20.1, "mean_absolute_difference_in_changes_between_members_as_percent_of_their_mean_size": 14.5}}}]}